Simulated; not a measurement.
{"formula": "Mg4IrCu", "space_group": "I422", "property": "Bader charges", "method": {"name": "r²SCAN, with Bader's analysis of the density", "program": "our DFT code", "known_error": "In our tests on over 100 crystals, our DFT code's and VASP's mean charges of an element differed by 0.01 e in the median, and by about 0.3 e at most, in perchlorates, where our DFT code's match a calculation with all the electrons."}, "notes": ["A Bader charge is not an oxidation state: in a salt it's usually smaller, and in an alloy it also counts how the atoms share the space.", "Our own script averages the atoms' charges, and gives any maximum of the density on a bond between two like atoms of a non-metal or metalloid to those atoms.", "Electrons between the atoms, as in an electride, count as an atom's unless the density has a maximum there.", "The values leave out spin–orbit coupling."], "structure": {"cell": {"a": 6.331, "c": 5.376}, "sites": [["Mg", "8j", 0.1774, 0.6774, 0.25], ["Ir", "2a", 0, 0, 0], ["Cu", "2b", 0, 0, 0.5]], "relaxed_in": "r²SCAN", "starting_structure": "a guess, made by putting other elements into another crystal's structure, and relaxing or resizing it with learned potentials"}, "values": {"mean_charges_e": {"Mg": 1.43, "Ir": -4.11, "Cu": -1.6}, "mean_basin_volumes_Å3": {"Mg": 8.0, "Ir": 48.8, "Cu": 27.1}}, "ground_state": {"method": "r²SCAN", "program": "our DFT code", "energy_above_hull_meV_per_atom": 0, "magnetic_order": "none"}, "run_times": {"this_property": ["Our DFT code, r²SCAN single point with Bader charges (6 atoms, 768 k-points): 27 s on 4 vCPUs (AMD EPYC)."]}}